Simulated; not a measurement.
{"series": "Selective deposition: CoCp(CO)₂ [dicarbonyl(cyclopentadienyl)cobalt] on a layer of BuSH [butanethiol] on each surface", "what_changes": "the surface", "about": "These values are gathered from the members' own records, and the series may have further members that aren't given here. A pair of members is compared in the methods that have both. The methods disagree on it if two put it in opposite orders, each by more than any stated margin, and it's otherwise too close to tell if one is within that margin. Signs are counted likewise. A percentage is null where the mean size is within the margin. Agreement between methods doesn't show that they're right.", "quantities": [{"quantity": "the whole precursor's adsorption energy on the full layer, in eV", "methods_and_checks": ["Plane-wave PAW DFT on slabs in the DFT code. Learned potentials proposed the structures, r²SCAN+rVV10 converged them, and any other method is a single point on those. Energies have no zero-point terms. Each member has the fastest of its searched reactions, by transition-state theory at 250 °C and 10 Pa, so the sort can change along the series. A product can fall back until its by-product leaves, or until a further step uses it up, which is assumed to take a second. An H atom that splits off an arriving molecule on a metal is assumed not to return. The layer is one packing in a small periodic cell, on an ideal slab, and a missing molecule repeats in every cell. A real layer has a range of gaps, and boundaries and dirt, and can spread aside to make room. A co-reactant can also change it, as by hydrolysing a silane's remaining ligands. So these numbers don't say whether a real film grows. No barrier in a layer has been checked against a measurement. Forty cases on layers were searched again, from another seed and with twice the effort. In r²SCAN+rVV10, 76 bound states moved by 0.06 eV on average (5% of the binding), and three were lower by 0.2 to 0.9 eV. 126 reactions' tops moved by 0.15 eV (13% of their mean distance from the gas's level): 12 were lower by 0.2 to 1.3 eV, and 14 higher by 0.2 to 1.0. So the fastest rate at 250 °C moved over a hundredfold on 17 of 75 faces. Both searches share their potentials and their rules for sites, and can miss the same path. These are calculated steps on ideal slabs, and no forecast of whether or where a film grows, even where the methods agree. A rule that we built on such steps called 22 of 50 published cases of selective deposition rightly (44%), where always saying “no selectivity” gets 25."], "members": [{"member": "bare Co(0001)", "r²SCAN+rVV10": -0.36, "rev-vdW-DF2": -0.3, "optB88-vdW": -0.46}, {"member": "bare Cu(111)", "r²SCAN+rVV10": -0.37, "rev-vdW-DF2": -0.35, "optB88-vdW": -0.53}, {"member": "bare Ru(0001)", "r²SCAN+rVV10": -0.4, "rev-vdW-DF2": -0.33, "optB88-vdW": -0.52}], "agreement": {"margin": 0.1, "all methods": {"on_each_member's_sign": {"agree": 3, "disagree": 0}, "on_each_pair's_order": {"agree": 0, "disagree": 0, "too_close_to_tell": 3}}, "rev-vdW-DF2 against r²SCAN+rVV10": {"on_each_member's_sign": {"agree": 3, "disagree": 0}, "on_each_pair's_order": {"agree": 0, "disagree": 0, "too_close_to_tell": 3}, "mean_difference": 0.05, "mean_absolute_difference_as_percent_of_the_mean_size": 13.3, "mean_absolute_difference_in_changes_between_members_as_percent_of_their_mean_size": null}, "optB88-vdW against r²SCAN+rVV10": {"on_each_member's_sign": {"agree": 3, "disagree": 0}, "on_each_pair's_order": {"agree": 0, "disagree": 0, "too_close_to_tell": 3}, "mean_difference": -0.127, "mean_absolute_difference_as_percent_of_the_mean_size": 33.6, "mean_absolute_difference_in_changes_between_members_as_percent_of_their_mean_size": null}}}, {"quantity": "the energy of the fastest reaction's top on the full layer, from the reactants, in eV", "methods_and_checks": ["Plane-wave PAW DFT on slabs in the DFT code. Learned potentials proposed the structures, r²SCAN+rVV10 converged them, and any other method is a single point on those. Energies have no zero-point terms. Each member has the fastest of its searched reactions, by transition-state theory at 250 °C and 10 Pa, so the sort can change along the series. A product can fall back until its by-product leaves, or until a further step uses it up, which is assumed to take a second. An H atom that splits off an arriving molecule on a metal is assumed not to return. The layer is one packing in a small periodic cell, on an ideal slab, and a missing molecule repeats in every cell. A real layer has a range of gaps, and boundaries and dirt, and can spread aside to make room. A co-reactant can also change it, as by hydrolysing a silane's remaining ligands. So these numbers don't say whether a real film grows. No barrier in a layer has been checked against a measurement. Forty cases on layers were searched again, from another seed and with twice the effort. In r²SCAN+rVV10, 76 bound states moved by 0.06 eV on average (5% of the binding), and three were lower by 0.2 to 0.9 eV. 126 reactions' tops moved by 0.15 eV (13% of their mean distance from the gas's level): 12 were lower by 0.2 to 1.3 eV, and 14 higher by 0.2 to 1.0. So the fastest rate at 250 °C moved over a hundredfold on 17 of 75 faces. Both searches share their potentials and their rules for sites, and can miss the same path. These are calculated steps on ideal slabs, and no forecast of whether or where a film grows, even where the methods agree. A rule that we built on such steps called 22 of 50 published cases of selective deposition rightly (44%), where always saying “no selectivity” gets 25."], "members": [{"member": "bare Co(0001)", "note": "CoCp(CO)₂ → Co(CO)₂* + C₅H₅*. Its top is a constrained structure, and no saddle. Somewhere on its path inhibitors have moved across the face, with no barrier calculated for that.", "r²SCAN+rVV10": 3.23, "rev-vdW-DF2": 3.82, "optB88-vdW": 3.63}, {"member": "bare Cu(111)", "note": "[C₄H₉S]* + CoCp(CO)₂ → C₅H₅* + [C₄H₉S]Co(CO)₂, where the inhibitor's group is in square brackets. Its top is a constrained structure, and no saddle. The single point of the reaction's top lies 0.14 eV below the run that made its structure, so the two are probably in different electronic states.", "r²SCAN+rVV10": 3.25, "rev-vdW-DF2": 3.37, "optB88-vdW": 3.09}, {"member": "bare Ru(0001)", "note": "[C₄H₉S]* + CoCp(CO)₂ → C₅H₅* + [C₄H₉S]Co(CO)₂, where the inhibitor's group is in square brackets. Its top is a constrained structure, and no saddle. Somewhere on its path other bonds changed too, or an inhibitor was pushed up. Its products apart lie higher still.", "r²SCAN+rVV10": 1.98, "rev-vdW-DF2": 1.99, "optB88-vdW": 1.75}], "agreement": {"margin": 0.1, "all methods": {"on_each_member's_sign": {"agree": 3, "disagree": 0}, "on_each_pair's_order": {"agree": 2, "disagree": 0, "too_close_to_tell": 1}}, "rev-vdW-DF2 against r²SCAN+rVV10": {"on_each_member's_sign": {"agree": 3, "disagree": 0}, "on_each_pair's_order": {"agree": 2, "disagree": 0, "too_close_to_tell": 1}, "mean_difference": 0.24, "mean_absolute_difference_as_percent_of_the_mean_size": 8.5, "mean_absolute_difference_in_changes_between_members_as_percent_of_their_mean_size": 45.7}, "optB88-vdW against r²SCAN+rVV10": {"on_each_member's_sign": {"agree": 3, "disagree": 0}, "on_each_pair's_order": {"agree": 2, "disagree": 0, "too_close_to_tell": 1}, "mean_difference": 0.00333, "mean_absolute_difference_as_percent_of_the_mean_size": 9.3, "mean_absolute_difference_in_changes_between_members_as_percent_of_their_mean_size": 49.6}}}, {"quantity": "the whole precursor's adsorption energy on the layer with one molecule missing, in eV", "methods_and_checks": ["Plane-wave PAW DFT on slabs in the DFT code. Learned potentials proposed the structures, r²SCAN+rVV10 converged them, and any other method is a single point on those. Energies have no zero-point terms. Each member has the fastest of its searched reactions, by transition-state theory at 250 °C and 10 Pa, so the sort can change along the series. A product can fall back until its by-product leaves, or until a further step uses it up, which is assumed to take a second. An H atom that splits off an arriving molecule on a metal is assumed not to return. The layer is one packing in a small periodic cell, on an ideal slab, and a missing molecule repeats in every cell. A real layer has a range of gaps, and boundaries and dirt, and can spread aside to make room. A co-reactant can also change it, as by hydrolysing a silane's remaining ligands. So these numbers don't say whether a real film grows. No barrier in a layer has been checked against a measurement. Forty cases on layers were searched again, from another seed and with twice the effort. In r²SCAN+rVV10, 76 bound states moved by 0.06 eV on average (5% of the binding), and three were lower by 0.2 to 0.9 eV. 126 reactions' tops moved by 0.15 eV (13% of their mean distance from the gas's level): 12 were lower by 0.2 to 1.3 eV, and 14 higher by 0.2 to 1.0. So the fastest rate at 250 °C moved over a hundredfold on 17 of 75 faces. Both searches share their potentials and their rules for sites, and can miss the same path. These are calculated steps on ideal slabs, and no forecast of whether or where a film grows, even where the methods agree. A rule that we built on such steps called 22 of 50 published cases of selective deposition rightly (44%), where always saying “no selectivity” gets 25."], "members": [{"member": "bare Co(0001)", "r²SCAN+rVV10": -0.46, "rev-vdW-DF2": -0.27, "optB88-vdW": -0.49}, {"member": "bare Cu(111)", "r²SCAN+rVV10": -0.5, "rev-vdW-DF2": -0.41, "optB88-vdW": -0.65}, {"member": "bare Ru(0001)", "note": "It binds more strongly beyond a barrier to its entry.", "r²SCAN+rVV10": -0.65, "rev-vdW-DF2": -0.41, "optB88-vdW": -0.75}], "agreement": {"margin": 0.1, "all methods": {"on_each_member's_sign": {"agree": 3, "disagree": 0}, "on_each_pair's_order": {"agree": 1, "disagree": 0, "too_close_to_tell": 2}}, "rev-vdW-DF2 against r²SCAN+rVV10": {"on_each_member's_sign": {"agree": 3, "disagree": 0}, "on_each_pair's_order": {"agree": 1, "disagree": 0, "too_close_to_tell": 2}, "mean_difference": 0.173, "mean_absolute_difference_as_percent_of_the_mean_size": 32.3, "mean_absolute_difference_in_changes_between_members_as_percent_of_their_mean_size": 78.9}, "optB88-vdW against r²SCAN+rVV10": {"on_each_member's_sign": {"agree": 3, "disagree": 0}, "on_each_pair's_order": {"agree": 1, "disagree": 0, "too_close_to_tell": 2}, "mean_difference": -0.0933, "mean_absolute_difference_as_percent_of_the_mean_size": 17.4, "mean_absolute_difference_in_changes_between_members_as_percent_of_their_mean_size": 63.2}}}, {"quantity": "the energy of the fastest reaction's top on the layer with one molecule missing, from the reactants, in eV", "methods_and_checks": ["Plane-wave PAW DFT on slabs in the DFT code. Learned potentials proposed the structures, r²SCAN+rVV10 converged them, and any other method is a single point on those. Energies have no zero-point terms. Each member has the fastest of its searched reactions, by transition-state theory at 250 °C and 10 Pa, so the sort can change along the series. A product can fall back until its by-product leaves, or until a further step uses it up, which is assumed to take a second. An H atom that splits off an arriving molecule on a metal is assumed not to return. The layer is one packing in a small periodic cell, on an ideal slab, and a missing molecule repeats in every cell. A real layer has a range of gaps, and boundaries and dirt, and can spread aside to make room. A co-reactant can also change it, as by hydrolysing a silane's remaining ligands. So these numbers don't say whether a real film grows. No barrier in a layer has been checked against a measurement. Forty cases on layers were searched again, from another seed and with twice the effort. In r²SCAN+rVV10, 76 bound states moved by 0.06 eV on average (5% of the binding), and three were lower by 0.2 to 0.9 eV. 126 reactions' tops moved by 0.15 eV (13% of their mean distance from the gas's level): 12 were lower by 0.2 to 1.3 eV, and 14 higher by 0.2 to 1.0. So the fastest rate at 250 °C moved over a hundredfold on 17 of 75 faces. Both searches share their potentials and their rules for sites, and can miss the same path. These are calculated steps on ideal slabs, and no forecast of whether or where a film grows, even where the methods agree. A rule that we built on such steps called 22 of 50 published cases of selective deposition rightly (44%), where always saying “no selectivity” gets 25."], "members": [{"member": "bare Co(0001)", "note": "[C₄H₉S]* + CoCp(CO)₂ → [C₄H₉S]Co(C₅H₅)(CO)* + CO, where the inhibitor's group is in square brackets. Its top is a constrained structure, and no saddle.", "r²SCAN+rVV10": 1.09, "rev-vdW-DF2": 1.55, "optB88-vdW": 1.33}, {"member": "bare Cu(111)", "note": "[C₄H₉S]* + CoCp(CO)₂ → [C₄H₉S]Co(C₅H₅)(CO)* + CO, where the inhibitor's group is in square brackets.", "r²SCAN+rVV10": 1.49, "rev-vdW-DF2": 1.83, "optB88-vdW": 1.57}, {"member": "bare Ru(0001)", "note": "CoCp(CO)₂ → C₇H₄CoO₂* + H*, by C–H scission.", "r²SCAN+rVV10": 0.08, "rev-vdW-DF2": 0.39, "optB88-vdW": 0.19}], "agreement": {"margin": 0.1, "all methods": {"on_each_member's_sign": {"agree": 2, "disagree": 0, "too_close_to_tell": 1}, "on_each_pair's_order": {"agree": 3, "disagree": 0}}, "rev-vdW-DF2 against r²SCAN+rVV10": {"on_each_member's_sign": {"agree": 2, "disagree": 0, "too_close_to_tell": 1}, "on_each_pair's_order": {"agree": 3, "disagree": 0}, "mean_difference": 0.37, "mean_absolute_difference_as_percent_of_the_mean_size": 41.7, "mean_absolute_difference_in_changes_between_members_as_percent_of_their_mean_size": 10.6}, "optB88-vdW against r²SCAN+rVV10": {"on_each_member's_sign": {"agree": 2, "disagree": 0, "too_close_to_tell": 1}, "on_each_pair's_order": {"agree": 3, "disagree": 0}, "mean_difference": 0.143, "mean_absolute_difference_as_percent_of_the_mean_size": 16.2, "mean_absolute_difference_in_changes_between_members_as_percent_of_their_mean_size": 11.3}}}]}